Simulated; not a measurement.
{"property": "ideal tensile strength", "host": "GeO2", "host_structure": "rutile-type", "load": "tension along [1 1 0]", "series": ["Ideal strengths of rutile-type GeO2", "The ideal strength of rutile-type crystals in tension along [1 1 0]"], "definition": "The crystal is stretched along [1 1 0], which is z, with its atoms and the other five stresses relaxed. The x axis is along [0 0 1]. The ideal strength is the first peak of the true stress against the engineering strain, along a path that keeps the cell's periodicity and the symmetry that the load leaves. It is an upper bound for a crystal with no defects, and real ones usually fail far below it.", "method": "r²SCAN, PBEsol and RPBE each relaxed the crystal and followed its own path, in VASP 6.6.1 (a patched build), in a cell of 6 atoms with 432 k-points and Gaussian smearing of 0.07 eV. All values are from plane waves to 600 eV and the PAW datasets Ge_d_GW and O_GW_new. Stresses were corrected for the basis's Pulay stress. An optimiser of ours relaxed whatever the load's symmetry leaves free, until what was left should change the stress by about 1% or 0.02 GPa, though a point, even the peak, can be some 6% high where the crystal is about to give way. The highest point was then nudged, within that symmetry, and relaxed again more tightly. A fall of under 2% or 0.03 GPa isn't counted as a peak. The peak is the highest calculated point, so its strain can be off by half a step, and its stress can be about 2% low. HSE06 is a single point at r²SCAN's peak, on 54 k-points. Its stress is the slope of its energy along that path, with r²SCAN's change to the finer mesh added, so it only estimates its own peak. The runs had no spin. r²SCAN's path was tested near its highest stress, and further back if it was unstable there. The test took the phonons by finite displacements (Phonopy), at the 4 wavevectors of a supercell of 24 atoms with 32 k-points, and long waves in every direction from the elastic constants under that stress. It misses instabilities at other wavevectors, and any that has healed by that strain. Wavevectors are in the conventional cell's reciprocal vectors. A long wave's stiffness isn't given where a phonon at Γ is imaginary. Gaps are those on the k-mesh. There is no spin–orbit coupling, zero-point motion or temperature.", "known_errors": "On the cases calculated so far, the main method missed its check against published measurements, most of them taken from abstracts or at second hand: the limit in tension should be at least the strength of the best whiskers, nanowires and sheets, and was 2.4 times that at the median of 31 axes. But it was over 10% below in 5, mostly fcc metals along [1 1 0], whose measurements are themselves doubtful. Over all, the order was right in 84% of the pairs whose measurements differ by over 30%. In a sample of cases, a finer k-mesh with less smearing moved most peaks by under 1%, but several metals' by up to 7%. Where a curve pauses, the mesh can also decide whether that pause counts as the first peak, and so change the value severalfold. Single points in a second code, our DFT code, on the same structures gave most peak stresses within 2%, and all over 1 GPa within 6%. Where PBEsol's peak was estimated in the same way as HSE06's, as a test, it missed that functional's own by 1% at the median, but by over 10% in a few cases.", "peak_stress_GPa": {"r2SCAN": 27.8, "PBEsol": 25.2, "RPBE": 16.7, "HSE06": 27.1}, "agreement": "The methods span 11.1 GPa, or 46% of their mean size.", "strain_at_the_peak_percent": {"r2SCAN": 13.8, "PBEsol": 15.0, "RPBE": 12.5}, "how_the_path_ends": {"r2SCAN, PBEsol and RPBE": "The stress passes through a smooth peak."}, "earlier_instability": "In r²SCAN the path becomes unstable at about 5.7% strain and 19.2 GPa, which is 69% of its highest stress, by a soft phonon at q = (0, 0, 0.5). Beyond that the crystal would leave this path. It may fail there, or turn into a less symmetric form that carries more, which wasn't followed.", "peak_stress_over_modulus_under_this_load_r2SCAN": 0.062, "unstrained_crystal": {"space_group": "P4_2/mnm (136)", "conventional_cell_to_which_the_indices_refer": {"r2SCAN": {"a_ang": 4.419, "c_ang": 2.876}, "PBEsol": {"a_ang": 4.427, "c_ang": 2.883}, "RPBE": {"a_ang": 4.54, "c_ang": 2.912}}, "modulus_under_this_load_from_the_elastic_constants_r2SCAN_GPa": 448, "the_same_from_a_parabola_through_the_path's_first_three_points_r2SCAN_GPa": 445, "structure_r2SCAN": {"cell_ang": [[0.0, 3.124, 3.124], [0.0, -3.124, 3.124], [2.876, 0.0, 0.0]], "atoms_ang": ["Ge 0.000 0.000 0.000", "Ge 1.438 0.000 3.124", "O 0.000 0.000 1.912", "O 0.000 0.000 4.336", "O 1.438 -1.912 3.124", "O 1.438 1.912 3.124"]}}, "path_r2SCAN": {"columns": ["strain_percent", "stress_GPa", "energy_meV_per_atom", "volume_change_percent", "strain_along_x_percent", "strain_along_y_percent", "the_Ge–O_bond_that_stretches_most_ang", "gap_eV"], "rows": ["0.0 | -0.03 | 0.0 | 0.0 | 0.0 | 0.0 | 1.912 | 2.39", "1.0 | 4.25 | 1.2 | 0.8 | -0.3 | 0.2 | 1.935 | 2.34", "2.5 | 10.0 | 7.5 | 2.0 | -0.8 | 0.4 | 1.97 | 2.26", "5.0 | 17.7 | 28.0 | 4.2 | -1.5 | 0.7 | 2.032 | 2.16", "7.5 | 23.0 | 57.8 | 6.5 | -2.1 | 1.2 | 2.1 | 2.09", "10.0 | 26.2 | 93.8 | 8.9 | -2.7 | 1.7 | 2.173 | 2.04", "11.2 | 27.1 | 113.2 | 10.2 | -2.9 | 2.1 | 2.209 | 2.03", "12.5 | 27.4 | 133.1 | 11.5 | -3.2 | 2.4 | 2.249 | 2.02", "13.8 | 27.8 | 153.2 | 12.9 | -3.4 | 2.7 | 2.287 | 2.01", "15.0 | 27.6 | 173.5 | 14.3 | -3.6 | 3.1 | 2.328 | 2.0", "17.5 | 26.8 | 213.5 | 17.1 | -3.9 | 3.7 | 2.408 | 2.0"]}, "tests_of_stability_r2SCAN": {"columns": ["strain_percent", "lowest_phonon", "stiffness_of_the_softest_long_wave_GPa"], "rows": ["5.0 | 2.30 THz at q = (0, 0, 0.5) | 66.3", "7.5 | 3.69i THz at q = (0, 0, 0.5) | 58.7", "11.2 | 6.27i THz at q = (0, 0, 0.5) | –"]}, "path_PBEsol_strain_percent_and_stress_GPa": "0.0 0.03; 1.0 3.9; 2.5 9.08; 5.0 15.9; 7.5 20.6; 10.0 23.5; 11.2 24.5; 12.5 24.9; 15.0 25.2; 17.5 24.5", "path_RPBE_strain_percent_and_stress_GPa": "0.0 0.01; 1.0 2.97; 2.5 6.79; 5.0 11.6; 7.5 14.5; 10.0 16.2; 12.5 16.7; 15.0 16.3; 17.5 15.6", "at_the_highest_stress_r2SCAN": {"space_group": "Cmmm (65)", "stresses_xx_yy_zz_yz_xz_xy_GPa_tension_positive": [0.05, 0.06, 27.8, 0.0, 0.0, 0.0], "bonds_in_the_cell_with_their_lengths_unstrained_and_here_ang": ["2 Ge–O: 1.91 to 2.29", "2 Ge–O: 1.91 to 2.01", "4 Ge–O: 1.88 to 1.88", "4 Ge–O: 1.88 to 1.84"], "structure": {"cell_ang": [[0.0, 3.209, 3.554], [0.0, -3.209, 3.554], [2.779, 0.0, 0.0]], "atoms_ang": ["Ge 0.000 0.000 0.000", "Ge 1.390 0.000 3.554", "O 0.000 0.000 2.287", "O 0.000 0.000 4.821", "O 1.390 -2.008 3.554", "O 1.390 2.008 3.554"]}}, "gaps_there_on_HSE06's_mesh_eV": {"HSE06": 3.21, "r2SCAN": 2.01}, "run_times": ["r²SCAN relaxation of the crystal, in VASP (6 atoms): 250 s on 16 vCPUs (AMD EPYC).", "r²SCAN relaxations along the path, in VASP (6 atoms): 455 s on 16 vCPUs (Intel Xeon).", "HSE06 single point at the peak, in VASP (6 atoms): 335 s on 32 vCPUs (AMD EPYC).", "r²SCAN single point at the peak, in VASP (6 atoms): 30 s on 16 vCPUs (Intel Xeon).", "r²SCAN phonons and stiffness of the unstrained crystal, in VASP (24 atoms): 559 s on 32 vCPUs (AMD EPYC).", "r²SCAN phonons and stiffness of the strained crystal, in VASP, 3 runs (24 atoms): 839 to 988 s each on 32 vCPUs (AMD EPYC, Intel Xeon).", "PBEsol relaxation of the crystal, in VASP (6 atoms): 48 s on 16 vCPUs (AMD EPYC).", "PBEsol relaxations along the path, in VASP (6 atoms): 178 s on 16 vCPUs (Intel Xeon).", "RPBE relaxation of the crystal, in VASP (6 atoms): 59 s on 16 vCPUs (AMD EPYC).", "RPBE relaxations along the path, in VASP (6 atoms): 240 s on 16 vCPUs (AMD EPYC)."]}